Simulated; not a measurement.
{"formula": "La2Au3Sn6", "space_group": "Cmcm", "property": "orbital make-up of the electronic states", "method": {"name": "r²SCAN, with Löwdin's projections of the states", "program": "our DFT code", "known_error": "In our tests on 61 crystals, our DFT code and VASP agreed within 0.05 eV on a centre and 1 point on a share nine times in ten, but another choice of orbitals often changes a share by 10 to 60% of itself, and typically moves a centre by 0.1 eV, or by 0.3 for an early metal's d and 0.7 for a metal's p."}, "notes": ["Our DFT code projects the states on free atoms' orbitals, made orthogonal by Löwdin's method, and our own script averages over energy, so counts and shares are approximate.", "A shell's centre is the mean energy of the middle 80% of its filled states, over all its element's atoms, and its marks are the means around their 10% and 90% points. Its count includes its share of the bonds, so a formally empty shell has one too.", "Energies are from the Fermi level, and states are counted down to −12 eV, or −17 for La 5d, Sn 5s and Sn 5p. A shell may have gaps between its marks, so its centre is a mean and needn't be a level. Weight in a distant band can pull a mark far out, and the centre too.", "Densities of states are of both spins, and are converged to about 5%, except beside narrow peaks and in dips. Those at the Fermi level are averaged over about 0.1 eV, so beside a steep edge they take in its tail.", "The rest of the states lies in shells that aren't named, such as most elements' outer s, or in no orbital, as between the atoms. Most metals' empty p shells aren't projected on, so their neighbours' counts and shares take in part of that weight.", "The d shell of La is wide enough to take in part of the neighbours' states, so its weight in the filled states and at the Fermi level can be too high.", "The f shell of La is empty in the free atom, so its count is mixed in from other states, and its weight in the filled states and at the Fermi level depends much on the projection.", "These states are calculated without spin–orbit coupling, which would split Au 5d and Sn 5p."], "values": {"filled_shells": {"La 5d": {"electrons_per_atom": 2.3, "centre_eV": -2.45, "lower_mark_eV": -7.2, "upper_mark_eV": -0.4}, "La 4f": {"electrons_per_atom": 0.2, "centre_eV": -1.7, "lower_mark_eV": -5.4, "upper_mark_eV": -0.2}, "Au 5d": {"electrons_per_atom": 9.6, "centre_eV": -5.02, "lower_mark_eV": -6.1, "upper_mark_eV": -3.6}, "Sn 5s": {"electrons_per_atom": 1.5, "centre_eV": -7.43, "lower_mark_eV": -9.7, "upper_mark_eV": -2.9}, "Sn 5p": {"electrons_per_atom": 2.7, "centre_eV": -2.9, "lower_mark_eV": -6.9, "upper_mark_eV": -0.7}}, "states_at_the_fermi_level_per_eV_per_atom": 0.39, "mean_states_per_eV_per_atom_in_ranges_from_the_fermi_level": {"−1.5 to 0 eV": 0.5, "−0.3 to 0 eV": 0.39, "0 to 0.3 eV": 0.35, "0 to 1.5 eV": 0.4}, "shares_at_the_fermi_level_percent": {"Sn 5p": 46, "La 5d": 26, "Au 5d": 8, "Sn 5s": 7, "La 4f": 6, "the rest": 7}, "states_at_the_fermi_level_per_eV_per_atom_of_its_element": {"La 5d": 0.57, "La 4f": 0.12, "Au 5d": 0.12, "Sn 5s": 0.047, "Sn 5p": 0.33}}, "structure": {"cell": {"a": 6.577, "b": 26.308, "c": 6.543}, "sites": [["La", "4c", 0, 0.0944, 0.25], ["La", "4c", 0, 0.404, 0.25], ["Au", "4c", 0, 0.8489, 0.25], ["Au", "8e", 0.2786, 0, 0], ["Sn", "4c", 0, 0.5694, 0.25], ["Sn", "4c", 0, 0.9517, 0.25], ["Sn", "16h", 0.2264, 0.3043, 0.5237]], "relaxed_in": "r²SCAN", "starting_structure": "a guess, made by putting other elements into another crystal's structure, and relaxing or resizing it with learned potentials"}, "ground_state": {"method": "r²SCAN", "program": "our DFT code", "energy_above_hull_meV_per_atom": 0, "magnetic_order": "none"}, "notes_on_the_results": {"notes": ["Within 1.5 eV of the Fermi level the density of states, per eV and atom and averaged over about 0.1 eV, is highest (0.88) at the upper end of that range. Within 1.5 eV of the Fermi level it is lowest (0.26) at +0.75 eV."]}, "run_times": {"this_property": ["Our DFT code, r²SCAN single point with density of states (22 atoms, 6×6×6 k-mesh, 1,210-point k-mesh for the density of states): 2.7 min on 16 vCPUs (AMD EPYC)."]}}